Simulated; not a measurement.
{"formula": "Sr4Au5Ge3", "space_group": "Cm", "property": "orbital make-up of the electronic states", "method": {"name": "r²SCAN, with Löwdin's projections of the states", "program": "our DFT code", "known_error": "In our tests on 61 crystals, our DFT code and VASP agreed within 0.05 eV on a centre and 1 point on a share nine times in ten, but another choice of orbitals often changes a share by 10 to 60% of itself, and typically moves a centre by 0.1 eV, or by 0.3 for an early metal's d and 0.7 for a metal's p."}, "notes": ["Our DFT code projects the states on free atoms' orbitals, made orthogonal by Löwdin's method, and our own script averages over energy, so counts and shares are approximate.", "A shell's centre is the mean energy of the middle 80% of its filled states, over all its element's atoms, and its marks are the means around their 10% and 90% points. Its count includes its share of the bonds, so a formally empty shell has one too.", "Energies are from the Fermi level, and states are counted down to −12 eV, or −17 for Ge 4s and Ge 4p. A shell may have gaps between its marks, so its centre is a mean and needn't be a level. Weight in a distant band can pull a mark far out, and the centre too.", "Densities of states are of both spins, and are converged to about 5%, except beside narrow peaks and in dips. Those at the Fermi level are averaged over about 0.1 eV, so beside a steep edge they take in its tail.", "The rest of the states lies in shells that aren't named, such as most elements' outer s, or in no orbital, as between the atoms. Most metals' empty p shells aren't projected on, so their neighbours' counts and shares take in part of that weight.", "The empty d shell of Sr is projected on for the shares, and not for the counts.", "The d shell of Sr is wide enough to take in part of the neighbours' states, so its weight at the Fermi level can be too high.", "These states are calculated without spin–orbit coupling, which would split Au 5d."], "structure": {"cell": {"a": 11.112, "b": 4.656, "c": 11.078, "beta": 92.21}, "sites": [["Sr", "2a", 0, 0, 0], ["Sr", "2a", 0.1992, 0, 0.2916], ["Sr", "2a", 0.4849, 0, 0.5059], ["Sr", "2a", 0.701, 0, 0.7837], ["Au", "2a", 0.1954, 0, 0.5867], ["Au", "2a", 0.2877, 0, 0.994], ["Au", "2a", 0.4995, 0, 0.2097], ["Au", "2a", 0.7839, 0, 0.4807], ["Au", "2a", 0.9791, 0, 0.7172], ["Ge", "2a", 0.4054, 0, 0.7901], ["Ge", "2a", 0.7201, 0, 0.0939], ["Ge", "2a", 0.8994, 0, 0.2701]], "relaxed_in": "r²SCAN", "starting_structure": "a guess, made by putting other elements into another crystal's structure, and relaxing or resizing it with learned potentials"}, "values": {"filled_shells": {"Au 5d": {"electrons_per_atom": 9.8, "centre_eV": -4.71, "lower_mark_eV": -5.6, "upper_mark_eV": -3.5}, "Ge 4s": {"electrons_per_atom": 1.7, "centre_eV": -8.45, "lower_mark_eV": -10.1, "upper_mark_eV": -3.0}, "Ge 4p": {"electrons_per_atom": 3.5, "centre_eV": -2.63, "lower_mark_eV": -5.6, "upper_mark_eV": -0.6}}, "states_at_the_fermi_level_per_eV_per_atom": 0.27, "mean_states_per_eV_per_atom_in_ranges_from_the_fermi_level": {"−1.5 to 0 eV": 0.39, "−0.3 to 0 eV": 0.21, "0 to 0.3 eV": 0.34, "0 to 1.5 eV": 0.37}, "shares_at_the_fermi_level_percent": {"Sr 4d": 34, "Ge 4p": 29, "Au 5d": 8, "Ge 4s": 3, "the rest": 26}, "states_at_the_fermi_level_per_eV_per_atom_of_its_element": {"Sr 4d": 0.28, "Au 5d": 0.05, "Ge 4s": 0.029, "Ge 4p": 0.32}}, "ground_state": {"method": "r²SCAN", "program": "our DFT code", "energy_above_hull_meV_per_atom": 5, "magnetic_order": "none"}, "notes_on_the_results": {"notes": ["Within 1.5 eV of the Fermi level the density of states, per eV and atom and averaged over about 0.1 eV, is highest (0.58) at +1.15 eV. It stays above half of that from +0.53 to +1.38 eV. Within 1.5 eV of the Fermi level it is lowest (0.21) at −0.15 eV."]}, "run_times": {"this_property": ["Our DFT code, r²SCAN single point with density of states, 2 runs (12 atoms, 256 k-points, 1,350-point k-mesh for the density of states): 2.2 to 2.3 min each on 16 vCPUs (AMD EPYC).", "Of these, the runs added for the analysis of the shells (methods run: r²SCAN) used 35 vCPU-minutes.", "Of these, the runs added for the analysis of the Fermi level (methods run: r²SCAN) used 37 vCPU-minutes.", "A calculation may also rest on runs that weren't added for it."]}}